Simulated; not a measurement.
{"property": "nucleation of a metal on a surface: a small cluster, flat against heaped", "metal": "Zn", "atoms": 2, "substrate": "Si(111), with one H on each top Si atom", "series": ["Zn clusters on Si(111), with one H on each top Si atom, by the number of atoms", "Clusters of 2 atoms on Si(111), with one H on each top Si atom, by the metal", "Clusters of 2 Zn atoms, by the substrate"], "slab": "The slab was cut from the bulk crystal, with 3 bilayers and an H-capped back. The lowest bilayer and its H are held. Its cell has 72 atoms.", "method": "Plane-wave PAW DFT, with a dipole correction, a 2×2 k-mesh and 0.03 eV of Gaussian smearing, from which the energies are extrapolated to none. r²SCAN+rVV10 (cutoff 510 eV) chose the structures. PBEsol (510 eV) and rev-vdW-DF2 (510 eV) relaxed those again wherever they give a value, with no wider search. All are on r²SCAN+rVV10's lattice. HSE06+D3(BJ) (510 eV) gives single points on r²SCAN+rVV10's structures. In the DFT code each final energy had a search for lower electronic states with collinear spins, which doesn't try every magnetic order. There is no spin–orbit, zero-point or thermal term, and no vibrations were calculated. The free atom is in each method's lowest state, which needn't be the real atom's.", "search": "The learned potentials PET-MAD-S v1.6.0 and PET-OMat-S v1.0.0 (with D3) and a third one relaxed 350 random, grown and altered starts, and any that split or came within 4.3 Å of its periodic image was dropped. r²SCAN+rVV10 at 450 eV on a 1×1 k-mesh shifted off Γ began to relax 12 of their low structures, and went on with 7, of which 4 had the full settings. A potential also chose some of the relaxations' steps, but every structure here ends on DFT's own forces (at most 0.06 eV/Å, or 0.08 in the other relaxed methods).", "definitions": "A cluster is heaped if an atom sits on top of others, or stands over 1.2 Å above one and clearly further from the slab, so an upright one counts. Any other is called flat, and can be tilted, puckered or even three-dimensional. Either may be a saddle. One under which a bond of the slab has parted counts apart, as reacted. Reactions, alloying and defects weren't searched for. But for their difference, the energies are of the lower of flat and heaped, and a positive binding is a gain.", "known_errors": "This method missed our own marks against measurements. In r²SCAN+rVV10, dimers' binding on metals had a median error of 47% (0.09 eV; always guessing the measured median gives 34%), too strong in 6 of 14, with the right sign in 10 of 11 changes over 0.1 eV. Lone atoms' binding, nearly all on metals, had a median error of 26% (0.53 eV; always guessing the measured median gives 15%), too strong in 21 of 26, with the right sign in 48 of 62 changes over 0.1 eV. Whether the flat cluster of six is the lower gave the observed wetting in 50 of 59 pairs, and wrongly said 'wets' in 9 and 'does not wet' in 0, while guessing that metals alone are wetted gets 50. No nitride, silica or passivated face was among these. A search of twice the effort from another seed, on 25 random pairs of this sort, ended over 0.1 eV lower for 8 of 129 structures and as much higher for 1 (by at most 1.2 eV, or 11% of that one's binding against free atoms). It found 6 forms that the first hadn't, and missed 3. With a denser mesh (and a metal one layer thicker) or a wider sheet, the binding per atom of 12 clusters of four against free atoms moved by at most 0.09 eV (2%). Heaped less flat moved by at most 0.11 eV (10% of its mean size), but for one case whose new search missed the lowest heap, by 2.0 eV.", "doubts": ["Some of these results are doubtful; see the notes after them."], "energies_eV": {"binding per atom, against lone adatoms": {"r²SCAN+rVV10": 0.08, "PBEsol": 0.11, "rev-vdW-DF2": 0.03, "HSE06+D3(BJ)": 0.06}, "binding of the last atom, against a lone adatom": {"r²SCAN+rVV10": 0.15, "PBEsol": 0.21, "rev-vdW-DF2": 0.06, "HSE06+D3(BJ)": 0.12}, "energy per atom over the bulk metal": {"r²SCAN+rVV10": 1.51, "PBEsol": 1.4, "rev-vdW-DF2": 0.97}, "binding per atom, against free atoms": {"r²SCAN+rVV10": 0.18, "PBEsol": 0.18, "rev-vdW-DF2": 0.13, "HSE06+D3(BJ)": 0.31}}, "agreement_on_the_sign": {"binding per atom, against lone adatoms": "too close to tell, as a value is within 0.04 eV of zero"}, "forms_not_found": {"heaped": "Of the heaped structures that r²SCAN+rVV10 followed, 4 became flat."}, "structures_in_r²SCAN+rVV10": {"surface_cell_ang": [[11.53, 0.0], [-5.77, 9.99]], "flat": {"shape": "a line", "raised_atoms": 0, "distances_between_neighbours_ang": [2.85], "each_atom's_nearest_in_the_slab_ang": ["H 2.73, H 2.87", "H 2.72, H 2.87"], "heights_over_the_clean_slab's_highest_atom_but_H_ang": [3.38, 3.45], "largest_move_of_a_slab_atom_but_H_ang": 0.02, "bader_charge_e": 0.07, "atoms'_Hirshfeld_moments_muB": [0.0, 0.0], "moment_of_the_cell_muB": 0.0, "highest_filled_and_lowest_empty_level_on_the_mesh_from_the_vacuum_eV": [-5.03, -3.74], "binding_within_the_cluster_lifted_off_and_frozen_eV": 0.08, "binding_of_that_frozen_cluster_to_the_slab_eV": 0.28, "distance_to_its_periodic_image_ang": 8.7, "atoms_from_its_middle_ang": ["Zn 0.76 -1.21 -0.03", "Zn -0.76 1.21 0.03"], "nearest_slab_atoms_ang": ["H 1.07 0.74 -1.92", "H -2.81 0.71 -1.91", "H -0.90 -2.61 -1.92", "H 2.98 -2.62 -1.91"]}}, "states_in_HSE06+D3(BJ)": {"flat": {"moment_of_the_cell_muB": 0.0, "highest_filled_and_lowest_empty_level_on_the_mesh_from_the_vacuum_eV": [-5.23, -3.51]}, "clean slab": {"band_edges_from_the_vacuum_on_a_3x3_mesh_through_Gamma_eV": [-5.15, -3.44]}}, "lone_adatom": {"binding_against_the_free_atom_eV": {"r²SCAN+rVV10": 0.1, "PBEsol": 0.07, "rev-vdW-DF2": 0.1, "HSE06+D3(BJ)": 0.25}, "in_r²SCAN+rVV10": {"each_atom's_nearest_in_the_slab_ang": ["H 3.08, H 3.08, H 3.08"], "heights_over_the_clean_slab's_highest_atom_but_H_ang": [3.6], "largest_move_of_a_slab_atom_but_H_ang": 0.01, "bader_charge_e": 0.03, "atoms'_Hirshfeld_moments_muB": [0.0], "moment_of_the_cell_muB": 0.0, "highest_filled_and_lowest_empty_level_on_the_mesh_from_the_vacuum_eV": [-4.99, -3.7]}}, "free_atom's_unpaired_electrons": {"r²SCAN+rVV10": 0.0, "PBEsol": 0.0, "rev-vdW-DF2": 0.0, "HSE06+D3(BJ)": 0.0}, "bulk_metal_cohesive_energy_eV": {"r²SCAN+rVV10": 1.69, "PBEsol": 1.58, "rev-vdW-DF2": 1.1}, "clean_slab_in_r²SCAN+rVV10": {"band_edges_from_the_vacuum_on_a_3x3_mesh_through_Gamma_eV": [-4.92, -3.63]}, "notes_on_the_results": {"doubts": ["The lone adatom is only metastable. A separate search found one that stretches or opens a bond of the surface, and is more strongly bound by 0.44 eV in r²SCAN+rVV10 (81% of its binding) and 0.36 eV in PBEsol (83% of its binding)."]}, "run_times": ["relaxations with a learned potential, and not DFT, 5 runs (73 to 74 atoms): 1 to 5 s each on one shared H100.", "search for a cluster's structures on the learned potential PET-MAD-S v1.6.0, 2 runs (73 to 74 atoms): 151 to 243 s each on 8 vCPUs (AMD EPYC).", "search for a cluster's structures on the learned potential PET-OMat-S v1.0.0, 2 runs (73 to 74 atoms): 96 to 218 s each on 8 vCPUs (AMD EPYC).", "r²SCAN+rVV10 points of a first look at a cluster, in the DFT code, 3 runs (73 to 74 atoms): 29 to 78 s each on 8 vCPUs (AMD EPYC, AMD EPYC 9755).", "r²SCAN+rVV10 points of a first look at a cluster (first steps chosen on PET-MAD-S v1.6.0, corrected to them), in the DFT code, 7 runs (73 to 74 atoms): 41 to 192 s each on 8 vCPUs (AMD EPYC, Intel Xeon).", "r²SCAN+rVV10 points of a first look at a cluster (first steps chosen on PET-OMat-S v1.0.0, corrected to them), in the DFT code, 8 runs (73 to 74 atoms): 50 to 234 s each on 8 vCPUs (AMD EPYC, AMD EPYC 9755, Intel Xeon).", "r²SCAN+rVV10 points that relax a cluster (first steps chosen on PET-MAD-S v1.6.0, corrected to them), in the DFT code, 3 runs (74 atoms): 50 to 104 s each on 8 vCPUs (Intel Xeon).", "r²SCAN+rVV10 points that relax a cluster, in the DFT code (74 atoms): 37 s on 8 vCPUs (Intel Xeon).", "r²SCAN+rVV10 points that relax a cluster (first steps chosen on PET-OMat-S v1.0.0, corrected to them), in the DFT code (74 atoms): 73 s on 8 vCPUs (AMD EPYC).", "r²SCAN+rVV10 points that relax a cluster, with the search for lower states (first steps chosen on PET-OMat-S v1.0.0, corrected to them), in the DFT code (74 atoms): 148 s on 16 vCPUs (AMD EPYC).", "r²SCAN+rVV10 points that relax a cluster, with the search for lower states (first steps chosen on PET-MAD-S v1.6.0, corrected to them), in the DFT code, 4 runs (73 to 74 atoms): 174 to 560 s each on 16 vCPUs (AMD EPYC 9755, Intel Xeon, Intel Xeon 6975P-C).", "PBEsol points that relax a cluster, with the search for lower states (first steps chosen on PET-MAD-S v1.6.0, corrected to them), in the DFT code, 2 runs (73 to 74 atoms): 95 to 115 s each on 16 vCPUs (Intel Xeon).", "rev-vdW-DF2 points that relax a cluster, with the search for lower states (first steps chosen on PET-MAD-S v1.6.0, corrected to them), in the DFT code, 2 runs (73 to 74 atoms): 152 to 162 s each on 16 vCPUs (Intel Xeon).", "HSE06+D3(BJ) single point of a cluster on its slab, with the search for lower states, in the DFT code, 2 runs (73 to 74 atoms): 773 to 1,011 s each on 32 vCPUs (Intel Xeon).", "r²SCAN+rVV10 single points of a cluster lifted off its slab, with the search for lower states, in the DFT code (2 atoms): 46 s on 8 vCPUs (AMD EPYC 9755).", "r²SCAN+rVV10 relaxation of a clean slab (72 atoms): 62 s on 16 vCPUs (AMD EPYC).", "test of whether clusters break a slab's bonds, on the learned potential PET-MAD-S v1.6.0 (76 atoms): 60 s on 4 vCPUs (Intel Xeon).", "test of whether clusters break a slab's bonds, on the learned potential PET-OMat-S v1.0.0 (76 atoms): 79 s on 4 vCPUs (AMD EPYC).", "drawing of a cluster's random starts, 14 runs (73 to 78 atoms): 2 to 4 s each on 4 vCPUs (AMD EPYC, Intel Xeon).", "r²SCAN+rVV10 points that relax a cluster, with the search for lower states, in the DFT code (73 atoms): 113 s on 16 vCPUs (AMD EPYC 9755).", "PBEsol relaxation of a clean slab, 2 runs (72 atoms): 11 to 63 s each on 16 vCPUs (AMD EPYC).", "rev-vdW-DF2 relaxation of a clean slab, 2 runs (72 atoms): 18 to 55 s each on 16 vCPUs (AMD EPYC).", "r²SCAN+rVV10 single point of a clean slab, with the search for lower states, in the DFT code (72 atoms): 60 s on 16 vCPUs (AMD EPYC).", "r²SCAN+rVV10 states of a free atom in the DFT code (1 atoms): 29 s on 8 vCPUs (AMD EPYC).", "r²SCAN+rVV10 relaxation of a bulk metal in the DFT code (2 atoms): 12 s on 8 vCPUs (AMD EPYC).", "r²SCAN+rVV10 single point of a clean slab, for its band edges, in the DFT code (72 atoms): 10 s on one H200.", "PBEsol single point of a clean slab, with the search for lower states, in the DFT code (72 atoms): 51 s on 16 vCPUs (AMD EPYC).", "PBEsol states of a free atom in the DFT code (1 atoms): 13 s on 8 vCPUs (AMD EPYC).", "PBEsol relaxation of a bulk metal in the DFT code (2 atoms): 9 s on 8 vCPUs (AMD EPYC).", "rev-vdW-DF2 single point of a clean slab, with the search for lower states, in the DFT code (72 atoms): 53 s on 16 vCPUs (AMD EPYC).", "rev-vdW-DF2 states of a free atom in the DFT code (1 atoms): 20 s on 8 vCPUs (AMD EPYC).", "rev-vdW-DF2 relaxation of a bulk metal in the DFT code (2 atoms): 12 s on 8 vCPUs (AMD EPYC).", "HSE06+D3(BJ) single point of a clean slab, with the search for lower states, in the DFT code (72 atoms): 27 s on one H200.", "HSE06+D3(BJ) states of a free atom in the DFT code (1 atoms): 50 s on 8 vCPUs (AMD EPYC).", "HSE06+D3(BJ) single point of a clean slab, for its band edges, in the DFT code (72 atoms): 11 s on one H100."]}